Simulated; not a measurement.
{"material": "C2/m Nb₂Se(100) on Pn-3m SiC₂N₄(110)", "family": "metals on semiconductors and insulators", "design": {"substrate": "SiC2N4", "film": "Nb2Se", "fit": 1}, "method": "One abrupt interface between two stoichiometric slabs in vacuum, at 0 K, with the film strained to the substrate. Each crystal was relaxed beforehand in r²SCAN+rVV10 in VASP. The learned potential PET-MAD ranked its faces and endings, and with D3 chose the arrangement, and but for a ferromagnet set the film's thinning and inner displacements and each slab's far face, which DFT holds as they are. r²SCAN+rVV10 in our DFT code (PAW, 480 eV, dipole correction) relaxed up to 6 Å on each side of the interface, and the same atoms of each slab alone, for up to three pairs of endings. The values are those of the pair with the highest work of separation less what its two cuts cost in the potential. Band edges are those of the unstrained bulk crystals in HSE06, plus any spin–orbit shift from r²SCAN in VASP, lined up by the atoms' potentials in each slab's middle, and followed to the interface along any field there.", "check_against_measurements": {"summary": "The barriers were compared with published measurements on 249 pairs, whatever face was measured and with a pair's two barriers related by its measured gap, and were 0.45 eV off for electrons and 0.53 for holes (root mean square), with the largest misses on wide gaps. Their differences between two substrates under one metal beat predicting none, though for electrons only narrowly without the gaps of over 5 eV, but those between two metals on one substrate didn't: they were 0.44 eV off against 0.38, though 70% of those measured at 0.2 eV or more had the right sign. The works were compared with those of 62 pairs, mostly from liquid drops on ceramics or glass and then raised by 28% (the median by which the solid metals' calculated surface energies exceed their liquids' measured surface tensions), and were 0.76 J/m² too high on average, most of all on nitrides, SiC and diamond, and their differences were worse than predicting none (1.04 against 0.54 J/m²). The dipole is unchecked. Where two metals' barriers were calculated to differ by 0.65 eV or more, the measured difference was typically a third of that, so a ranking of metals is the calculation's, and may not hold in real contacts. The 25 electron barriers that were calculated at 0.6 eV or less, with 1.5 eV or more for holes, were 0.5 eV too low on average. About a fifth of the library was added after this comparison: most of its magnets, ordered alloys and semimetals, every crystal of over 24 atoms, and those with Pr, Nd or a noble gas. Eleven electron barriers with those metals, seven of them Cr's, were then 0.77 eV off, or 0.43 without Cr on BN, which was 2.2 eV too low. Three more were stopped unfinished.", "properties": {"electron barrier": {"bar": "missed, with an error in a change of substrate of 0.63 eV, against a bar of 0.40 and 1.31 for predicting no change", "least_change_taken_as_resolved": "0.65 eV"}, "hole barrier": {"bar": "missed, with an error in a change of substrate of 0.80 eV, against a bar of 0.40 and 1.71 for predicting no change", "least_change_taken_as_resolved": "0.8 eV"}}, "failed": {"a barrier's change between two metals on one substrate": "an error of 0.44 eV, against a bar of 0.40 and 0.38 for predicting no change", "work of separation": "an error in a change of 1.04 J/m², against a bar of 0.45 and 0.54 for predicting no change"}}, "known_limit": "An outer plane is only partly filled on SiC₂N₄(110) (which keeps N of a plane of N₂). Such a face's bare levels may be far from a real surface's, and so may the line-up where the crystals hardly bond. Against measurements of liquid metals on crystals with a gap, this method's works of separation did worse than predicting no change. They are those of ideal, clean faces, and can be many times the measured ones, above all on diamond, SiC and nitrides.", "warnings": ["Nothing tests whether the two crystals would react, or whether this interface could be grown. Other faces, endings or oxygen contents can give very different values."], "caution": "Some of these results are doubtful; see the notes after them.", "substrate": {"formula": "SiC2N4", "space_group": "Pn-3m", "lattice_lengths_A": [6.639, 6.639, 6.639], "face": "(110)", "cells_in_the_ending": 1, "outer_planes_before_relaxing": "N, C at 1.0 Å, N at 2.0 Å", "hse06_gap_eV": 5.56, "spin_orbit_coupling_included": false, "bare_ionisation_energy_eV": 7.16, "bare_electron_affinity_eV": 1.6}, "film": {"formula": "Nb2Se", "space_group": "C2/m", "lattice_lengths_A": [13.995, 3.426, 9.312], "face": "(100)", "cells_in_the_ending": 1, "outer_planes_before_relaxing": "Nb₂Se, Se at 0.9 Å, Nb at 2.0 Å, Nb₂ at 2.4 Å", "bare_work_function_eV": 4.02}, "fit": "2 cells of Nb₂Se(100) on 1 of SiC₂N₄(110), with [010] along [001], in 62.3 Å² and 104 atoms; the film is strained by +0.8% and −3.1% in the plane and +0.7% along its normal", "values": {"electron_barrier_eV": 2.41, "hole_barrier_eV": 3.15, "work_of_separation_J_per_m2": 0.87, "shortest_distance_across_A": 2.06, "interface_dipole_eV": 0.01}, "standard_errors": {"electron_barrier_eV": 0.06, "hole_barrier_eV": 0.06}, "definitions": {"electron_barrier_eV": "The substrate's conduction edge less the Fermi level.", "hole_barrier_eV": "The Fermi level less the substrate's valence edge.", "work_of_separation_J_per_m2": "The energy to part the interface into two relaxed slabs, with the film still strained.", "shortest_distance_across_A": "The shortest distance between an atom of the substrate and one of the film.", "interface_dipole_eV": "How far joining raises the film's levels against the substrate's, from where a common vacuum level puts them.", "standard_errors": "Rough allowances for tied endings, a field in a slab or charge in r²SCAN's bands. They aren't statistical, and leave out the method's own error."}, "search": ["the learned potential PET-MAD, with D3's dispersion, relaxed 32 placings, and has a work of separation of 0.92 J/m² for this one", "SiC₂N₄ ends, before relaxing and in one cell of its face, in N, C at 1.0 Å, N at 2.0 Å", "Nb₂Se ends, before relaxing and in one cell of its face, in Nb₂Se, Se at 0.9 Å, Nb at 2.0 Å, Nb₂ at 2.4 Å"], "other_endings": [], "bonding": "shortest distance across 2.06 Å (Nb–N, the film's atom first); contacts within 1.17 times their covalent radii and 0.7 Å of both atoms' shortest: Nb–N 6.4 per nm² at 2.06–2.57 Å, Nb–C 3.2 per nm² at 2.14–2.68 Å, Se–Si 1.6 per nm² at 2.39 Å", "structure": {"cell_A": [[6.639, 0.0, 0.0], [0.0, 9.39, 0.0], [0.0, 0.0, 44.8]], "symbols": "N C N Si Si C C N N N N N N C C N N Si Si C C N N N N N N C C N N Si Si C C N N N N N N C C N N Si Si C C N N N N N C N Se Nb Nb Se Nb Nb Nb Nb Se Nb Nb Se Se Nb Nb Se Nb Nb Nb Nb Se Nb Nb Se Se Nb Nb Se Nb Nb Nb Nb Se Nb Nb Se Se Nb Nb Se Nb Nb Nb Nb Se Nb Nb Se", "substrate_atoms": 56, "positions_from_the_learned_potential_A": [[1.83, 4.97, 6.64], [1.46, 5.06, 7.76], [1.13, 5.14, 8.98], [6.59, 5.15, 10.09], [3.69, 0.44, 10.62], [4.73, 7.36, 10.22], [5.07, 2.67, 9.98], [3.88, 8.24, 10.46], [5.46, 6.46, 10.0], [4.66, 1.5, 9.87], [5.55, 3.74, 10.05], [2.43, 1.0, 11.52], [0.52, 5.23, 11.68], [1.7, 0.45, 12.34], [1.46, 4.98, 12.4], [0.97, 0.0, 13.15], [2.35, 4.69, 13.15], [0.0, 0.0, 14.52], [3.32, 4.69, 14.52], [4.98, 2.35, 14.52], [4.98, 7.04, 14.52], [4.29, 3.33, 14.52], [5.67, 1.37, 14.52], [4.29, 6.06, 14.52], [5.67, 8.02, 14.52], [2.35, 4.69, 15.88], [0.97, 0.0, 15.88], [1.66, 4.69, 16.86], [1.66, 0.0, 16.86], [0.97, 4.69, 17.84], [2.35, 0.0, 17.84], [0.0, 4.69, 19.21], [3.32, 0.0, 19.21], [4.98, 7.04, 19.21], [4.98, 2.35, 19.21], [4.29, 8.02, 19.21], [5.67, 6.06, 19.21], [4.29, 1.37, 19.21], [5.67, 3.33, 19.21], [2.22, 0.08, 20.5], [0.93, 4.58, 20.67], [1.1, 0.19, 20.94], [1.62, 4.37, 21.61], [6.62, 0.31, 21.45], [2.28, 4.1, 22.6], [6.59, 9.16, 23.04], [3.68, 4.37, 23.48], [5.24, 1.94, 23.87], [5.13, 6.68, 22.98], [4.57, 2.91, 23.64], [5.91, 0.93, 24.15], [4.67, 5.57, 22.8], [5.6, 7.76, 23.18], [1.56, 8.89, 23.44], [1.95, 8.52, 24.6], [3.15, 8.29, 25.15], [6.46, 1.35, 38.16], [4.8, 8.69, 37.98], [6.46, 6.48, 37.65], [4.8, 4.45, 37.28], [4.8, 2.07, 36.16], [6.46, 9.1, 35.76], [1.48, 6.75, 35.47], [6.46, 4.36, 35.17], [6.46, 1.97, 34.13], [4.8, 0.03, 33.34], [6.46, 7.03, 33.31], [1.48, 5.0, 33.15], [1.48, 1.77, 31.09], [6.46, 9.13, 30.93], [1.48, 6.73, 30.91], [6.46, 4.81, 30.01], [6.47, 2.39, 29.08], [4.82, 0.03, 28.74], [6.43, 7.07, 28.51], [1.57, 4.71, 27.99], [1.45, 2.32, 26.97], [6.45, 0.27, 26.43], [1.56, 7.3, 26.35], [6.44, 5.43, 26.1], [3.14, 1.35, 38.16], [1.48, 8.69, 37.98], [3.14, 6.48, 37.65], [1.48, 4.45, 37.28], [1.48, 2.07, 36.16], [3.14, 9.1, 35.76], [4.8, 6.75, 35.47], [3.14, 4.36, 35.17], [3.14, 1.97, 34.13], [1.48, 0.03, 33.34], [3.14, 7.03, 33.31], [4.8, 5.0, 33.15], [4.8, 1.77, 31.09], [3.14, 9.13, 30.93], [4.79, 6.73, 30.91], [3.14, 4.8, 30.1], [3.12, 2.4, 29.08], [1.47, 0.03, 28.75], [3.15, 7.08, 28.56], [4.69, 4.76, 27.96], [4.82, 2.32, 27.03], [3.15, 0.4, 26.64], [4.67, 7.4, 26.24], [3.16, 5.13, 25.69]], "relaxed_positions_A": [[1.83, 4.97, 6.64], [1.46, 5.06, 7.76], [1.13, 5.14, 8.98], [6.59, 5.15, 10.09], [3.69, 0.44, 10.62], [4.73, 7.36, 10.22], [5.07, 2.67, 9.98], [3.88, 8.24, 10.46], [5.46, 6.46, 10.0], [4.66, 1.5, 9.87], [5.55, 3.74, 10.05], [2.43, 1.0, 11.52], [0.52, 5.23, 11.68], [1.7, 0.45, 12.34], [1.46, 4.98, 12.4], [0.97, 0.0, 13.15], [2.35, 4.69, 13.15], [0.0, 0.0, 14.52], [3.32, 4.69, 14.52], [4.98, 2.35, 14.52], [4.98, 7.04, 14.52], [4.29, 3.33, 14.52], [5.67, 1.37, 14.52], [4.29, 6.06, 14.52], [5.67, 8.02, 14.52], [2.35, 4.69, 15.88], [0.97, 0.0, 15.88], [1.66, 4.69, 16.86], [1.66, 0.0, 16.86], [0.97, 4.69, 17.84], [2.35, 0.0, 17.84], [0.0, 4.69, 19.21], [3.32, 0.0, 19.21], [4.98, 7.04, 19.21], [4.98, 2.35, 19.21], [4.29, 8.02, 19.21], [5.67, 6.06, 19.21], [4.29, 1.37, 19.21], [5.67, 3.33, 19.21], [2.22, 0.08, 20.48], [0.97, 4.7, 20.6], [1.1, 0.09, 20.9], [1.62, 4.41, 21.57], [6.6, 0.11, 21.37], [2.24, 4.11, 22.57], [6.56, 9.06, 23.03], [3.63, 4.31, 23.51], [5.17, 1.89, 23.76], [5.09, 6.6, 23.04], [4.47, 2.83, 23.52], [5.87, 0.91, 24.05], [4.61, 5.51, 22.8], [5.56, 7.69, 23.3], [1.53, 8.89, 23.44], [1.83, 8.49, 24.63], [3.07, 8.22, 25.14], [6.45, 1.31, 38.13], [4.79, 8.64, 37.95], [6.45, 6.44, 37.63], [4.79, 4.41, 37.26], [4.79, 2.03, 36.14], [6.45, 9.06, 35.73], [1.47, 6.71, 35.44], [6.45, 4.31, 35.14], [6.45, 1.93, 34.1], [4.79, -0.01, 33.31], [6.45, 6.99, 33.29], [1.47, 4.96, 33.13], [1.47, 1.73, 31.06], [6.45, 9.09, 30.91], [1.47, 6.69, 30.89], [6.45, 4.75, 30.03], [6.46, 2.33, 29.03], [4.82, -0.04, 28.7], [6.42, 7.03, 28.49], [1.52, 4.63, 28.01], [1.45, 2.26, 26.94], [6.49, 0.19, 26.44], [1.57, 7.27, 26.37], [6.44, 5.39, 26.08], [3.13, 1.31, 38.13], [1.47, 8.64, 37.95], [3.13, 6.44, 37.63], [1.47, 4.41, 37.26], [1.47, 2.03, 36.14], [3.13, 9.06, 35.73], [4.79, 6.71, 35.44], [3.13, 4.31, 35.14], [3.13, 1.93, 34.1], [1.47, -0.01, 33.31], [3.13, 6.99, 33.29], [4.79, 4.96, 33.13], [4.79, 1.73, 31.06], [3.13, 9.09, 30.91], [4.79, 6.69, 30.89], [3.13, 4.74, 30.06], [3.13, 2.33, 29.03], [1.46, -0.03, 28.72], [3.14, 7.06, 28.54], [4.72, 4.65, 27.97], [4.83, 2.24, 26.98], [3.16, 0.32, 26.61], [4.63, 7.32, 26.14], [3.17, 5.09, 25.72]], "largest_force_eV_per_A": 0.066}, "notes_on_the_results": {"warnings": ["The slab of SiC₂N₄ carries a field, by which its levels are put 0.41 eV higher at the interface than in its middle. The values are less sure for that.", "Alone, the slab of SiC₂N₄ has states deep in its gap, as a face that isn't fully reconstructed does. Its bare levels, the dipole and the work may therefore be far from a real surface's.", "The interface has rearranged, moving an atom of N in SiC₂N₄ by 2.5 Å. The work includes that, and another search could end elsewhere."]}, "run_times": ["structure search with the learned potential PET-MAD and D3 (104 atoms): 303 s on 16 vCPUs (Intel Xeon).", "r²SCAN+rVV10 potentials and edges of a bulk crystal in our DFT code (14 atoms): 5 s on 16 vCPUs (AMD EPYC).", "HSE06 band edges of a bulk crystal in our DFT code (14 atoms): 7 s on 16 vCPUs (AMD EPYC).", "r²SCAN+rVV10 relaxation of a slab in our DFT code, 3 runs (48 to 104 atoms): 41 to 988 s each on 16 vCPUs (AMD EPYC, Intel Xeon).", "r²SCAN+rVV10 single point of a slab in our DFT code, 3 runs (48 to 104 atoms): 39 to 231 s each on 16 vCPUs (AMD EPYC, Intel Xeon)."]}